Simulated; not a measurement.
{"material": "amorphous Ge₂₄Sb₂₃Te₅₃", "family": "chalcogenide glasses", "design": {"Ge": 24, "As": 0, "Sb": 23, "Si": 0, "Ga": 0, "chalcogens": {"Te": 100}}, "nominal_atomic_percent": {"Ge": 24, "Sb": 23, "Te": 53.0}, "method": "One small cell of this glass, which a learned potential quenched from the melt. r²SCAN-D3 in the DFT code relaxed the atoms without spin, in a cell whose volume the potential had set, and HSE06 was run on the result. A gap lies between a cell's highest filled and lowest empty levels at Γ. The gap without tail states leaves about four orbitals per hundred atoms out of each band. The formation energy is from the elements' crystals, with no correction. The quench is many orders of magnitude faster than any real melt's, and the glass has no hydrogen or pores, so a deposited film may be denser or lighter. This composition may crystallise or unmix when it is really melted. In tests r²SCAN-D3 lowered the potential's resting cells by 20 to 75 meV/atom, so the potential's structures are approximate.", "check_against_measurements": "None of these values has been checked against measurements.", "atoms_in_the_cell": {"Ge": 19, "Sb": 18, "Te": 42}, "shows_crystalline_order": false, "formation_energy_ev_per_atom": 0.03, "r2scan_gap_ev": 0.363, "r2scan_gap_without_tail_states_ev": 0.918, "hse06_gap_ev": 0.555, "hse06_gap_without_tail_states_ev": 1.182, "relaxation": {"converged": true, "steps": 9, "energy_change_ev": -1.977, "largest_force_left_ev_per_angstrom": 0.044}, "structure_from_the_learned_potential": {"cubic_cell_side_angstrom": 13.678, "positions_angstrom": {"Ge": [[10.842, 7.102, 9.536], [1.051, 2.518, 4.188], [11.815, 1.435, 9.618], [2.239, 4.216, 11.616], [4.523, 8.457, 4.801], [10.698, 11.918, 7.084], [5.271, 10.402, 10.34], [5.353, 12.638, 0.109], [3.629, 4.428, 2.114], [13.152, 1.449, 11.815], [4.914, 5.363, 7.179], [7.537, 2.976, 0.452], [5.994, 0.981, 3.12], [7.188, 6.995, 12.531], [4.143, 1.22, 4.947], [0.134, 5.181, 8.598], [1.552, 0.026, 0.785], [7.162, 11.848, 5.552], [8.26, 0.895, 4.79]], "Sb": [[10.456, 12.024, 11.287], [10.089, 13.645, 3.018], [7.89, 4.608, 9.53], [12.128, 8.074, 6.025], [3.093, 2.259, 9.956], [1.271, 13.212, 6.758], [0.545, 6.023, 5.786], [11.093, 2.76, 2.807], [2.966, 8.636, 12.795], [0.025, 9.77, 4.213], [11.289, 9.923, 1.763], [13.161, 10.434, 13.261], [7.6, 8.268, 7.254], [13.42, 4.021, 12.66], [0.594, 6.995, 2.961], [10.785, 7.245, 0.665], [7.164, 9.524, 2.373], [7.639, 0.035, 8.922]], "Te": [[0.777, 2.576, 8.339], [13.658, 7.548, 13.205], [11.425, 6.255, 3.304], [6.464, 6.53, 5.239], [9.326, 1.007, 11.033], [7.994, 6.788, 1.551], [5.345, 13.026, 11.061], [9.514, 8.221, 11.527], [5.416, 11.877, 3.493], [7.747, 0.363, 0.813], [5.476, 10.271, 7.092], [4.143, 1.249, 0.958], [12.756, 8.685, 8.755], [1.919, 0.03, 3.888], [6.403, 3.822, 2.727], [0.865, 3.733, 1.88], [8.905, 9.897, 4.682], [12.203, 12.564, 4.813], [9.814, 0.861, 7.087], [8.613, 11.008, 9.305], [2.854, 7.416, 6.74], [3.576, 7.207, 2.391], [4.078, 0.081, 7.342], [6.06, 6.839, 9.368], [8.929, 3.547, 4.45], [6.142, 3.257, 11.892], [12.299, 13.628, 0.128], [9.715, 5.954, 7.431], [3.192, 3.722, 5.187], [12.524, 2.873, 5.504], [1.77, 10.461, 6.34], [5.818, 9.378, 12.936], [1.801, 0.258, 11.487], [11.718, 4.712, 10.326], [8.927, 10.803, 0.498], [6.491, 3.077, 7.683], [2.597, 10.052, 10.403], [12.495, 12.461, 9.182], [10.013, 3.736, 0.169], [1.967, 10.925, 0.889], [2.104, 6.217, 10.003], [4.25, 5.13, 13.098]]}}, "structure_relaxed_by_dft": {"cubic_cell_side_angstrom": 13.678, "positions_angstrom": {"Ge": [[10.811, 7.042, 9.742], [1.184, 2.62, 4.201], [12.086, 1.59, 9.334], [2.187, 4.119, 11.757], [4.571, 8.476, 4.837], [10.757, 11.895, 6.912], [5.265, 10.491, 10.413], [5.41, 12.656, 0.119], [3.779, 4.497, 2.328], [13.058, 1.461, 11.709], [4.816, 5.528, 7.416], [7.495, 2.807, 0.547], [6.06, 0.688, 3.137], [7.132, 7.073, 12.608], [4.399, 1.215, 5.046], [0.208, 5.389, 8.701], [1.546, 0.035, 0.559], [6.8, 11.874, 5.687], [8.36, 0.761, 4.578]], "Sb": [[10.466, 12.053, 10.894], [10.126, 13.574, 2.675], [8.03, 4.754, 9.674], [12.084, 7.901, 6.225], [3.153, 2.124, 10.206], [1.17, 13.351, 6.517], [0.64, 6.112, 5.674], [11.132, 2.681, 2.417], [2.762, 8.658, 12.689], [13.393, 9.837, 4.529], [11.276, 10.027, 1.675], [13.032, 10.479, 13.101], [7.72, 8.349, 7.19], [13.318, 4.059, 12.765], [0.581, 7.114, 2.921], [10.829, 7.285, 0.756], [7.111, 9.646, 2.31], [7.415, 13.664, 8.714]], "Te": [[0.927, 2.658, 8.494], [13.54, 7.55, 12.954], [11.466, 6.338, 3.398], [6.499, 6.523, 5.362], [9.184, 0.911, 10.761], [7.943, 6.951, 1.609], [5.317, 13.183, 11.138], [9.514, 8.341, 11.624], [5.097, 11.805, 3.591], [7.995, 0.217, 0.564], [5.441, 10.097, 7.288], [4.068, 1.162, 1.005], [12.758, 8.578, 8.988], [2.199, 0.166, 3.86], [6.477, 3.752, 2.887], [1.067, 4.054, 1.997], [8.755, 10.067, 4.675], [12.376, 12.689, 4.719], [9.644, 0.715, 6.922], [8.489, 10.961, 9.225], [2.857, 7.536, 6.805], [3.728, 7.171, 2.474], [4.077, 13.641, 7.318], [6.186, 6.983, 9.402], [9.02, 3.419, 4.215], [6.044, 3.346, 12.082], [12.162, 13.569, 13.591], [9.769, 5.77, 7.596], [3.306, 3.678, 5.375], [12.6, 2.386, 5.386], [1.79, 10.598, 6.253], [5.727, 9.415, 13.037], [1.645, 0.08, 11.429], [11.823, 4.623, 10.392], [8.909, 10.679, 0.272], [6.486, 2.975, 8.247], [2.508, 10.055, 10.331], [12.605, 12.468, 8.939], [9.897, 3.727, 0.012], [1.853, 10.895, 0.866], [2.298, 6.159, 10.184], [4.215, 5.134, 13.257]]}}, "run_times": ["a learned potential's quench at 0.5 K/ps in LAMMPS, 4 melts to a run, 4 runs (400 atoms): 7,332 to 8,342 s each on 4 vCPUs (AMD EPYC).", "a learned potential's quench of 6 small cells in LAMMPS (79 atoms): 287 s on 4 vCPUs (AMD EPYC).", "r²SCAN-D3 relaxation, 6 runs (78 to 79 atoms): 100 to 502 s each on 16 vCPUs (AMD EPYC, Intel Xeon).", "r²SCAN-D3 single point, 6 runs (78 to 79 atoms): 10 to 13 s each on 16 vCPUs (AMD EPYC).", "HSE06 single point, 6 runs (78 to 79 atoms): 34 to 54 s each on 16 vCPUs (AMD EPYC, Intel Xeon)."]}